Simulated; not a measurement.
{"film": "amorphous In–Ta oxide (In:Ta = 5:1)", "atoms_in_a_cell": {"In": 50, "Ta": 10, "O": 100}, "method": "Plane-wave PAW calculations in our DFT code, on periodic amorphous cells of 52 to 72 metal atoms, which a learned potential quenched and r²SCAN relaxed. The other methods are single points there, and the nuclei are at rest. DD-PBE0 has 1/ε∞ of exact exchange, and HISS is a double range-separated hybrid. DD-RSH-CAM has Thomas and Fermi's range here, counting any filled outer d shells, which isn't fitted to ε(q) as the published method's is. In the gaps that share is 0.243 and that range 1.26 Å⁻¹, while for ε∞ DD-PBE0's share is 1.11 over r²SCAN's ε∞ of the cell. The structures are from the one k-point (¼, ¼, ¼), and the levels and masses from a 2×2×2 mesh that includes Γ. Permittivities are by perturbation theory, with the field on a shifted 2×2×2 mesh in r²SCAN, and at that one k-point in DD-PBE0, which lowered a hybrid's ε∞ by 1% in a cell of InGaZnO₄. The middle of the smooth cutoff is at 540 eV, or 510 in the hybrids and 570 in TASK, and the ageing's trials were at 330.", "film's_making": "The film is modelled by 6 cubic and periodic cells of 160 atoms, with no surface and no hydrogen of their own. They're fully oxidised (In at +3, Ta at +5), so no cation dopes them, and they have no carriers. A learned potential cooled each from a melt, at 30 K/ps from 1,900 to 700 K, at no pressure. Its cations began mixed at random, and cells so small can't show whether they would separate. r²SCAN relaxed the cells to zero pressure, though a cube keeps a shear stress, mostly of 1 to 2 GPa, and aged them: it put a vacancy (neutral, and +2) or a proton at each O, or a hydride beside each metal atom, relaxed, undid that and relaxed again, and kept forms that were over 0.04 eV lower with no O–O or metal–metal bond. A wider search can still find lower ones. A sputtered or ALD film isn't made so, and its structure may differ.", "definitions": "The gap is from the highest filled level to the lowest empty one. The former is a localised tail state, so it isn't a Tauc gap. An edge's zero is the electrostatic potential within 0.5 Å of the O nuclei, less the free atom's, as a mean. It depends on the PAW datasets, so only changes between films in one method mean anything. Those aren't band offsets, since the zero moves with O's neighbours, as a core level does. The mass is the mean of three at the conduction band's minimum, with no carriers. The ions' part is harmonic and at fixed strain, and one soft mode can raise it greatly, so a film's is its cells' median. A metal atom is bonded to each O within 2.65 Å for In and 2.6 Å for Ta. The number of atoms that a state is spread over is the inverse of the sum of their shares' squares. Bragg strength is the mean of the three largest |⟨exp(ik·r)⟩|², and crystal-like atoms are counted by Steinhardt's q₆, each for the more ordered of the cations and the anions. A cell that passed 0.35 or 25% was dropped.", "known_errors": "The following tests are of the same methods in amorphous In–Ga–Zn oxides, and not in this film. In one cell of InGaZnO₄, Γ alone gave gaps within 0.05 eV (1.1%) of this mesh's in r²SCAN, TASK, HSE06, PBE0, DD-RSH-CAM and G₀W₀, and finer meshes raised r²SCAN's ε∞ by 0.4%. G₀W₀'s gap there, at Γ, was 21% wider from HSE06 than from r²SCAN. Before any ageing, eight cells of InGaZnO₄ that were three times as large had mean gaps at Γ 11 ± 4% narrower in r²SCAN and 7 ± 2% in HSE06 than eight of 168 atoms (with standard errors). So the gap isn't converged in size, probably since a larger cell holds a deeper tail state. In r²SCAN those cells were 1.3 ± 0.8% denser, and their mean bonds 0.1 to 0.2% longer. For ten cells drawn at random across the films, r²SCAN in VASP (at 600 eV, with its own PAW datasets) gave gaps at Γ 1.2 to 2.7% narrower than our DFT code's, and pressures of 0.8 to 1.1 GPa, which our DFT code's stiffnesses turn into 0.8 to 1.2% more volume. With harder datasets, at 750 eV and Γ alone, one of them had −0.6 GPa.", "lab_check": "Measured amorphous oxides with Sn, Si or Mg were compared with the nearest of our films, or with a mean of two. Films with W, Al, Hf or any other added cation weren't checked, nor were any masses, edges or permittivities. Four densities, of In–Si and In–Sn oxides, were 7.2% off in r²SCAN (root mean square), and their changes by 60% of the measured ones, which misses our bars of 5 and 50%. In–Si's three were 5 to 9% too high and In–Sn's 4% too low, but they were measured in different ways. With no bar set, ours were 16 and 21% denser than an ALD Sn–Zn oxide and SnO₂ from solution. The peaks of nine In–O, Sn–O and Zn–O bond lengths were 0.8% off (root mean square), within our bar of 2%. Against six measured gaps of oxides with Sn or Mg, HSE06's were 17 to 45% too narrow (31% on average), which misses our bar of 15%, r²SCAN's 63% and TASK's 36%, while DD-RSH-CAM's were on average 18% too wide. HISS's and DD-PBE0's were 12 and 15% off, either way (root mean squares). No method gave the changes from film to film better than guessing none, though the papers' ways of reading a gap differ by about as much as their films do. A measured gap is an extrapolated onset, which leaves out the tail states that set these.", "cell": 4, "structure_in_r²SCAN": {"cube's_side_Å": 12.8023, "positions_Å": ["In 6.296 11.867 6.001", "In 0.354 0.625 9.885", "In 8.857 4.416 2.441", "In 3.045 10.634 5.173", "In 9.931 12.525 12.037", "In 9.591 8.885 11.651", "In 10.846 10.034 1.980", "In 10.976 4.197 5.334", "In 6.134 2.162 3.466", "In 1.805 3.584 10.883", "In 7.788 2.013 0.330", "In 3.493 3.941 3.631", "In 7.026 5.812 8.330", "In 3.725 1.766 9.032", "In 3.087 12.177 11.544", "In 6.009 2.664 6.773", "In 8.065 5.366 11.409", "In 6.206 7.758 10.961", "In 7.952 11.907 2.644", "In 4.935 8.268 7.313", "In 5.941 5.109 1.358", "In 0.074 10.579 12.225", "In 9.875 10.761 5.532", "In 3.734 7.204 3.681", "In 0.231 11.980 6.744", "In 12.321 7.122 8.046", "In 0.179 7.314 11.186", "In 3.462 0.938 5.546", "In 7.731 9.757 8.658", "In 2.941 6.543 9.728", "In 1.847 9.813 8.754", "In 2.610 5.416 0.697", "In 0.764 1.432 0.421", "In 0.317 3.029 7.476", "In 10.912 2.785 11.885", "In 0.581 1.571 4.126", "In 3.579 4.733 7.160", "In 7.893 2.432 9.844", "In 6.561 5.502 4.993", "In 1.221 5.838 5.275", "In 4.834 10.464 2.205", "In 10.523 7.260 3.448", "In 10.493 4.759 9.114", "In 5.162 3.937 10.711", "In 10.528 1.485 2.116", "In 4.950 11.236 9.241", "In 0.981 8.052 1.918", "In 10.739 5.801 0.169", "In 0.035 9.130 5.113", "In 7.688 7.674 1.334", "Ta 6.613 10.883 12.179", "Ta 1.767 11.475 2.379", "Ta 9.327 7.540 6.306", "Ta 3.226 8.924 12.421", "Ta 9.077 1.391 5.065", "Ta 11.264 10.517 9.098", "Ta 12.683 4.565 2.202", "Ta 6.423 8.935 4.389", "Ta 10.361 0.906 8.369", "Ta 4.073 2.182 0.398", "O 0.094 10.735 1.502", "O 2.976 0.603 0.432", "O 12.097 8.599 3.014", "O 10.631 10.572 12.704", "O 11.177 7.622 12.187", "O 5.592 1.055 5.269", "O 7.095 3.487 11.558", "O 3.441 4.489 9.498", "O 9.115 1.661 11.457", "O 4.207 5.597 2.401", "O 4.174 9.297 3.922", "O 10.619 8.580 5.223", "O 7.321 5.837 3.010", "O 6.629 11.466 8.081", "O 4.348 2.466 2.267", "O 12.158 9.643 10.562", "O 11.530 4.488 7.346", "O 9.613 8.252 1.854", "O 3.879 9.642 8.484", "O 1.767 4.508 2.493", "O 9.529 9.949 9.787", "O 5.426 7.292 5.046", "O 1.404 10.293 3.769", "O 5.719 4.762 7.041", "O 10.124 6.868 7.851", "O 12.488 0.966 7.877", "O 1.508 4.722 7.102", "O 8.858 9.384 6.931", "O 3.986 7.733 11.128", "O 2.986 7.607 1.087", "O 0.133 2.286 11.276", "O 8.941 0.254 1.140", "O 5.138 11.857 11.312", "O 5.473 3.781 4.559", "O 8.396 4.420 9.106", "O 10.787 5.474 2.302", "O 12.517 2.748 5.519", "O 1.632 2.319 9.109", "O 5.879 2.482 9.014", "O 1.099 8.688 12.592", "O 3.499 11.863 3.227", "O 0.976 0.400 2.349", "O 7.790 6.351 6.463", "O 12.482 5.137 4.080", "O 2.743 10.527 1.010", "O 3.264 5.481 5.085", "O 3.869 2.464 7.069", "O 0.415 6.208 1.134", "O 6.553 10.924 4.006", "O 1.701 7.486 3.836", "O 6.279 6.719 0.075", "O 7.761 9.346 12.706", "O 8.451 12.400 5.659", "O 7.814 2.619 5.846", "O 5.748 1.499 0.101", "O 3.681 6.762 7.804", "O 11.789 9.216 7.928", "O 9.568 10.847 3.361", "O 0.958 12.449 11.713", "O 10.101 4.658 11.235", "O 10.191 1.625 6.629", "O 10.630 11.782 7.689", "O 11.088 12.511 10.120", "O 6.386 9.796 10.424", "O 8.081 8.227 4.630", "O 1.552 10.076 6.571", "O 12.146 5.986 9.740", "O 7.834 1.037 3.464", "O 2.127 3.131 0.211", "O 7.984 11.879 11.563", "O 1.296 7.860 9.373", "O 4.469 4.246 12.802", "O 0.447 11.391 8.835", "O 6.220 8.684 2.494", "O 8.340 7.359 10.821", "O 8.666 5.744 0.629", "O 6.104 5.734 10.225", "O 10.604 0.765 4.020", "O 3.759 2.307 11.086", "O 11.483 0.934 0.294", "O 11.906 11.005 5.327", "O 9.971 6.083 5.064", "O 3.293 12.583 9.427", "O 1.818 5.704 11.445", "O 10.788 2.505 9.361", "O 0.262 7.371 6.201", "O 4.147 11.918 6.353", "O 2.502 2.369 4.450", "O 6.378 11.524 1.237", "O 8.550 0.867 8.713", "O 12.042 4.124 0.369", "O 4.916 9.601 0.105", "O 6.583 7.904 8.563", "O 9.588 3.001 1.030", "O 2.587 10.161 11.036", "O 5.878 9.663 6.130", "O 1.516 0.042 5.365", "O 7.007 3.348 1.879", "O 12.422 2.657 2.491", "O 9.622 3.218 4.046"], "greatest_shear_stress_from_being_held_cubic_GPa": 1.5}, "network_in_r²SCAN": {"percent_of_atoms_by_their_number_of_bonds": {"In": {"5": 56, "6": 38, "7": 6}, "Ta": {"5": 10, "6": 90}, "O": {"2": 8, "3": 50, "4": 42}}, "bonds'_quartiles_Å": {"In–O": [2.113, 2.165, 2.221], "Ta–O": [1.924, 1.981, 2.068]}, "percent_of_linked_polyhedra_that_share": {"a corner": 71, "an edge": 28, "a face": 0}, "radius_of_a_cell's_widest_void_to_the_nuclei_Å": 2.4, "Bragg_strength": 0.22, "percent_of_crystal-like_atoms": 1, "mean_Bader_charges_e": {"In": 1.95, "Ta": 2.98, "O": -1.28}}, "edge_states_in_HSE06": {"highest_filled": {"atoms_that_it_is_spread_over": 4, "percent_on": {"In": 4, "Ta": 1, "O": 96}}, "lowest_empty": {"atoms_that_it_is_spread_over": 135, "percent_on": {"In": 43, "Ta": 2, "O": 55}}}, "warnings_on_these_values": ["permittivities: soft_polar_mode", "DD-PBE0's ε∞: coarse_field_mesh"], "values": {"gap, in eV": {"r²SCAN": 1.68, "TASK": 2.61, "HSE06": 2.68, "HISS": 3.62, "DD-PBE0": 3.33, "DD-RSH-CAM": 4.07}, "valence edge against a reference at the O atoms, in eV": {"r²SCAN": -10.4, "TASK": -10.93, "HSE06": -11.14, "HISS": -12.2, "DD-PBE0": -11.51, "DD-RSH-CAM": -12.27}, "conduction edge against a reference at the O atoms, in eV": {"r²SCAN": -8.72, "TASK": -8.33, "HSE06": -8.46, "HISS": -8.58, "DD-PBE0": -8.18, "DD-RSH-CAM": -8.2}, "electron's effective mass, in m₀": {"r²SCAN": 0.284, "TASK": 0.337, "HSE06": 0.297}, "optical permittivity ε∞": {"r²SCAN": 4.47, "DD-PBE0": 4.09}, "ions' part of the static permittivity": {"r²SCAN": 14.7}, "density, in g/cm³": {"r²SCAN": 7.24}, "mean In–O bond, in Å": {"r²SCAN": 2.183}, "mean Ta–O bond, in Å": {"r²SCAN": 2.005}, "mean number of bonds of In": {"r²SCAN": 5.5}, "mean number of bonds of Ta": {"r²SCAN": 5.9}, "mean number of bonds of O": {"r²SCAN": 3.34}}, "ageing_in_r²SCAN": {"trials": 360, "distinct_lower_forms_found,_summed_over_their_rounds": 0, "lower_forms_taken": 0, "each_cell's_fall_in_energy_eV": [0.0], "like_trials_afterwards_at_random_sites": 24, "falls_of_over_0.04_eV_in_those": []}, "note_on_the_runs": "A run of the ageing, or of its test, holds up to about 50 relaxations, of which only the longest gives the steps and atoms below. A figure in a warning there is one run's.", "run_times": ["anneals by molecular dynamics, and relaxations with a learned potential, and not DFT, 3 runs (160 atoms): 112 to 767 s each on one shared H100.", "r²SCAN relaxation of the atoms and the volume, in our DFT code (160 atoms): 50 s on 16 vCPUs (AMD EPYC).", "rough r²SCAN relaxations that age the cell, in our DFT code, 120 runs (159 to 161 atoms): 257 to 1,828 s each on 8 vCPUs (AMD EPYC, Intel Xeon).", "permittivities by perturbation theory, in r²SCAN and then DD-PBE0, in our DFT code (160 atoms): 91 s on one H100.", "single points in r²SCAN, TASK, HSE06, HISS, DD-PBE0, DD-RSH-CAM, with the search for lower states, in our DFT code (160 atoms): 232 s on one H100.", "effective masses by perturbation theory, in r²SCAN, TASK and HSE06, in our DFT code (160 atoms): 26 s on one H100.", "r²SCAN relaxations that test the cell's ageing, in our DFT code (159 atoms): 1,657 s on 16 vCPUs (AMD EPYC)."]}